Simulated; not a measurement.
{"material": "P6₃/mmc Zr₂InN(0001) on Aem2 Bi₂TeO₅(100)", "family": "metals on semiconductors and insulators", "design": {"substrate": "Bi2TeO5", "film": "Zr2InN", "fit": 1}, "method": "One abrupt interface between two stoichiometric slabs in vacuum, at 0 K, with the film strained to the substrate. Indices are on the axes of each space group's standard setting. Each crystal was relaxed beforehand in r²SCAN+rVV10 in VASP. The learned potential PET-MAD ranked its faces and endings, and with D3 chose the arrangement, and but for magnetic metals and some other magnets set the film's thinning and inner displacements and each slab's far face, which DFT holds as they are. r²SCAN+rVV10 in our DFT code (PAW, 480 eV, dipole correction) relaxed up to 6 Å on each side of the interface, and the same atoms of each slab alone, for up to three pairs of endings. The values are those of the pair with the highest work of separation less the cost of its two cuts, which is the potential's less what the bare slabs gain in DFT. Band edges are those of the unstrained bulk crystals in HSE06, plus any spin–orbit shift from r²SCAN in VASP, lined up by the atoms' potentials in each slab's middle, and followed to the interface along any field there.", "check_against_measurements": {"summary": "The barriers were compared with published measurements on 249 pairs, whatever face was measured and with a pair's two barriers related by its measured gap, and were 0.45 eV off for electrons and 0.53 for holes (root mean square), with the largest misses on wide gaps. Their differences between two substrates under one metal beat predicting none, though for electrons only narrowly without the gaps of over 5 eV, but those between two metals on one substrate didn't: they were 0.44 eV off against 0.38, though 70% of those measured at 0.2 eV or more had the right sign. The works were compared with those of 62 pairs, mostly from liquid drops on ceramics or glass and then raised by 28% (the median by which the solid metals' calculated surface energies exceed their liquids' measured surface tensions), and were 0.76 J/m² too high on average, most of all on nitrides, SiC and diamond, and their differences were worse than predicting none (1.04 against 0.54 J/m²). The dipole is unchecked. Where two metals' barriers were calculated to differ by 0.65 eV or more, the measured difference was typically a third of that, so a ranking of metals is the calculation's, and may not hold in real contacts. The 25 electron barriers that were calculated at 0.6 eV or less, with 1.5 eV or more for holes, were 0.5 eV too low on average. About a fifth of the library was added after this comparison: most of its magnets, ordered alloys and semimetals, every crystal of over 24 atoms, and those with Pr, Nd or a noble gas. Eleven electron barriers with those metals, seven of them Cr's, were then 0.77 eV off, or 0.43 without Cr on BN, which was 2.2 eV too low. Three more were stopped unfinished.", "properties": {"electron barrier": {"bar": "missed, with an error in a change of substrate of 0.63 eV, against a bar of 0.40 and 1.31 for predicting no change", "least_change_taken_as_resolved": "0.65 eV"}, "hole barrier": {"bar": "missed, with an error in a change of substrate of 0.80 eV, against a bar of 0.40 and 1.71 for predicting no change", "least_change_taken_as_resolved": "0.8 eV"}}, "failed": {"a barrier's change between two metals on one substrate": "an error of 0.44 eV, against a bar of 0.40 and 0.38 for predicting no change", "work of separation": "an error in a change of 1.04 J/m², against a bar of 0.45 and 0.54 for predicting no change"}}, "known_limit": "Against measurements of liquid metals on crystals with a gap, this method's works of separation did worse than predicting no change. They are those of ideal, clean faces, and can be many times the measured ones, above all on diamond, SiC and nitrides. Our DFT code often warns that a k-mesh, which is shifted off Γ, lacks the crystal's symmetry. For 107 bulk crystals with that warning, the HSE06 gaps were within 0.1 eV of VASP's. Its effect on the slabs is untested.", "warnings": ["Only those faces of Bi₂TeO₅ that have small cells were tried, so it may have one of lower energy.", "Nothing tests how far the two crystals would react in time, or whether this interface could be grown. Other faces, endings or oxygen contents can give very different values."], "caution": "Some of these results are doubtful; see the notes after them.", "substrate": {"formula": "Bi2TeO5", "space_group": "Aem2", "lattice_lengths_A": [11.521, 16.439, 5.494], "face": "(100)", "cells_in_the_ending": 1, "outer_planes_before_relaxing": "O₂, BiTe₂ at 0.7 Å, O₂ at 1.6 Å, O₂ at 2.3 Å", "on_the_relaxed_bare_face": "each element's outermost atom lies at a depth of 0.0 Å for O, 0.6 Å for Bi and 0.7 Å for Te", "hse06_gap_eV": 3.09, "r2scan_rvv10_gap_without_spin_orbit_coupling_eV": 2.47, "spin_orbit_coupling_included": true, "bare_ionisation_energy_eV": 6.16, "bare_electron_affinity_eV": 3.07}, "film": {"formula": "Zr2InN", "space_group": "P6_3/mmc", "lattice_lengths_A": [3.285, 3.285, 14.876], "face": "(0001)", "cells_in_the_ending": 1, "outer_planes_before_relaxing": "Zr, N at 1.3 Å, Zr at 2.5 Å", "on_the_relaxed_bare_face": "each element's outermost atom lies at a depth of 0.0 Å for Zr, 1.3 Å for N and 5.0 Å for In", "note": "The lattice lengths are the unstrained crystal's, and the bare levels the strained film's.", "bare_work_function_eV": 4.55}, "fit": "5 cells of Zr₂InN(0001) on 1 of Bi₂TeO₅(100), with [1-100] along [001], in 45.2 Å² and 104 atoms; the film is strained by +0.1% and −3.4% in the plane and +1.2% along its normal", "values": {"electron_barrier_eV": 1.68, "hole_barrier_eV": 1.4, "work_of_separation_J_per_m2": 4.02, "shortest_distance_across_A": 2.06, "interface_dipole_eV": -0.2}, "standard_errors": {}, "definitions": {"electron_barrier_eV": "The substrate's conduction edge less the Fermi level.", "hole_barrier_eV": "The Fermi level less the substrate's valence edge.", "work_of_separation_J_per_m2": "The energy to part the interface into two relaxed slabs, with the film still strained.", "shortest_distance_across_A": "The shortest distance between an atom of the substrate and one of the film.", "interface_dipole_eV": "How far joining raises the film's levels against the substrate's, from where a common vacuum level puts them."}, "search": ["the learned potential PET-MAD, with D3's dispersion, relaxed 32 placings of 2 pairs of endings, and has a work of separation of 3.93 J/m² for this one", "Bi₂TeO₅ ends, before relaxing and in one cell of its face, in O₂, BiTe₂ at 0.7 Å, O₂ at 1.6 Å, O₂ at 2.3 Å", "Zr₂InN ends, before relaxing and in one cell of its face, in Zr, N at 1.3 Å, Zr at 2.5 Å"], "other_endings": [], "bonding": "shortest distance across 2.06 Å (Zr–O, the film's atom first); contacts within 1.17 times their covalent radii and 0.7 Å of both atoms' shortest: Zr–O 13.3 per nm² at 2.06–2.15 Å", "structure": {"cell_A": [[5.494, 0.0, 0.0], [2.747, 8.22, 0.0], [0.0, 0.0, 50.4]], "symbols": "O O Bi Te Te O O O O O Bi Bi Bi O O O O O O Bi Bi Bi O O O O O Te Te Bi O O O O Bi Te Te O O O O O Bi Bi Bi O O O O O O Bi Bi Bi O O O O O Te Te Bi O O In Zr N Zr In Zr N Zr In Zr N Zr In Zr N Zr In Zr N Zr In Zr N Zr In Zr N Zr In Zr N Zr In Zr N Zr In Zr N Zr", "substrate_atoms": 64, "positions_from_the_learned_potential_A": [[7.11, 5.81, 6.58], [1.6, 2.39, 6.57], [5.74, 4.11, 7.16], [2.98, 6.9, 7.27], [2.97, 1.32, 7.27], [4.08, 5.64, 8.11], [4.06, 2.6, 8.11], [7.61, 7.55, 8.8], [2.12, 0.67, 8.8], [6.39, 4.1, 9.09], [2.83, 4.11, 10.13], [5.72, 6.83, 10.26], [5.72, 1.39, 10.26], [7.27, 5.58, 11.31], [1.77, 2.64, 11.31], [4.1, 0.0, 11.52], [1.35, 0.0, 11.52], [4.52, 2.64, 11.73], [4.52, 5.58, 11.73], [2.98, 1.4, 12.78], [2.98, 6.82, 12.78], [5.57, 4.11, 12.91], [3.63, 4.11, 13.93], [4.87, 0.73, 14.25], [4.87, 7.49, 14.25], [1.32, 2.61, 14.93], [6.82, 5.61, 14.93], [5.77, 1.31, 15.78], [5.77, 6.91, 15.78], [2.9, 4.11, 15.86], [4.43, 2.39, 16.52], [4.43, 5.83, 16.52], [7.17, 5.83, 18.04], [1.68, 2.39, 18.04], [5.65, 4.11, 18.7], [3.03, 6.91, 18.79], [3.03, 1.31, 18.79], [4.07, 5.61, 19.63], [4.07, 2.61, 19.63], [7.62, 7.49, 20.31], [2.13, 0.73, 20.31], [6.38, 4.11, 20.63], [2.83, 4.11, 21.65], [5.73, 6.82, 21.78], [5.73, 1.4, 21.78], [7.27, 5.58, 22.83], [1.77, 2.64, 22.83], [4.1, 0.0, 23.04], [1.35, 0.0, 23.04], [4.41, 2.69, 23.11], [4.58, 5.68, 23.35], [3.0, 1.48, 24.21], [2.97, 6.78, 24.26], [5.53, 4.05, 24.61], [3.45, 4.21, 25.32], [5.38, 1.76, 25.51], [4.01, 7.73, 26.46], [2.31, 2.06, 27.09], [6.31, 4.71, 26.69], [0.64, 1.11, 27.12], [6.03, 7.22, 29.03], [2.69, 4.2, 27.26], [3.4, 2.37, 30.19], [3.33, 5.49, 30.2], [0.6, 0.64, 43.83], [5.19, 2.3, 41.3], [4.28, 0.66, 40.05], [0.61, 0.66, 38.76], [5.22, 2.3, 36.28], [0.6, 0.64, 33.78], [4.25, 0.68, 32.49], [5.15, 2.3, 31.26], [3.35, 2.29, 43.83], [2.44, 3.95, 41.3], [1.53, 2.3, 40.05], [3.36, 2.3, 38.76], [2.48, 3.95, 36.28], [3.34, 2.29, 33.84], [1.53, 2.3, 32.57], [2.44, 3.93, 31.18], [3.35, 5.58, 43.83], [2.44, 7.23, 41.3], [7.02, 5.59, 40.05], [3.36, 5.59, 38.76], [2.48, 7.23, 36.28], [3.36, 5.58, 33.83], [7.05, 5.62, 32.52], [2.48, 7.16, 31.2], [6.09, 3.93, 43.83], [5.19, 5.59, 41.3], [4.28, 3.95, 40.05], [6.11, 3.95, 38.76], [5.22, 5.59, 36.28], [6.1, 3.95, 33.81], [4.24, 3.9, 32.52], [5.14, 5.59, 31.26], [6.09, 7.22, 43.83], [2.44, 0.66, 41.3], [4.28, 7.23, 40.05], [6.11, 7.24, 38.76], [2.48, 0.66, 36.28], [6.11, 7.24, 33.78], [4.3, 7.21, 32.5], [2.47, 0.73, 31.2]], "relaxed_positions_A": [[7.11, 5.81, 6.58], [1.6, 2.39, 6.57], [5.74, 4.11, 7.16], [2.98, 6.9, 7.27], [2.97, 1.32, 7.27], [4.08, 5.64, 8.11], [4.06, 2.6, 8.11], [7.61, 7.55, 8.8], [2.12, 0.67, 8.8], [6.39, 4.1, 9.09], [2.83, 4.11, 10.13], [5.72, 6.83, 10.26], [5.72, 1.39, 10.26], [7.27, 5.58, 11.31], [1.77, 2.64, 11.31], [4.1, 0.0, 11.52], [1.35, 0.0, 11.52], [4.52, 2.64, 11.73], [4.52, 5.58, 11.73], [2.98, 1.4, 12.78], [2.98, 6.82, 12.78], [5.57, 4.11, 12.91], [3.63, 4.11, 13.93], [4.87, 0.73, 14.25], [4.87, 7.49, 14.25], [1.32, 2.61, 14.93], [6.82, 5.61, 14.93], [5.77, 1.31, 15.78], [5.77, 6.91, 15.78], [2.9, 4.11, 15.86], [4.43, 2.39, 16.52], [4.43, 5.83, 16.52], [7.17, 5.83, 18.04], [1.68, 2.39, 18.04], [5.65, 4.11, 18.7], [3.03, 6.91, 18.79], [3.03, 1.31, 18.79], [4.07, 5.61, 19.63], [4.07, 2.61, 19.63], [7.62, 7.49, 20.31], [2.13, 0.73, 20.31], [6.38, 4.11, 20.63], [2.83, 4.11, 21.65], [5.73, 6.82, 21.78], [5.73, 1.4, 21.78], [7.27, 5.58, 22.83], [1.77, 2.64, 22.83], [4.1, 0.0, 23.04], [1.35, 0.0, 23.04], [4.4, 2.69, 23.1], [4.58, 5.7, 23.37], [3.0, 1.49, 24.21], [2.96, 6.79, 24.25], [5.51, 4.05, 24.6], [3.43, 4.18, 25.31], [5.38, 1.75, 25.49], [3.93, 7.74, 26.52], [2.28, 2.05, 27.07], [6.29, 4.67, 26.71], [0.6, 1.15, 27.12], [6.06, 7.24, 29.04], [2.68, 4.18, 27.25], [3.41, 2.37, 30.17], [3.36, 5.48, 30.21], [0.63, 0.63, 43.84], [5.22, 2.29, 41.31], [4.31, 0.64, 40.07], [0.64, 0.64, 38.78], [5.25, 2.29, 36.29], [0.63, 0.63, 33.78], [4.27, 0.66, 32.5], [5.16, 2.27, 31.26], [3.38, 2.27, 43.84], [2.47, 3.93, 41.31], [1.56, 2.29, 40.07], [3.39, 2.29, 38.78], [2.51, 3.93, 36.29], [3.38, 2.28, 33.82], [1.55, 2.29, 32.55], [2.47, 3.91, 31.2], [3.38, 5.56, 43.84], [2.47, 7.22, 41.31], [7.05, 5.57, 40.07], [3.39, 5.57, 38.78], [2.51, 7.22, 36.29], [3.38, 5.57, 33.82], [7.07, 5.59, 32.5], [2.5, 7.13, 31.22], [6.12, 3.91, 43.84], [5.22, 5.57, 41.31], [4.31, 3.93, 40.07], [6.14, 3.93, 38.78], [5.25, 5.57, 36.29], [6.13, 3.94, 33.81], [4.26, 3.9, 32.53], [5.17, 5.57, 31.26], [6.12, 7.2, 43.84], [2.47, 0.64, 41.31], [4.31, 7.22, 40.07], [6.14, 7.22, 38.78], [2.51, 0.64, 36.29], [6.13, 7.22, 33.77], [4.32, 7.2, 32.48], [2.49, 0.72, 31.2]], "largest_force_eV_per_A": 0.019}, "notes_on_the_results": {"warnings": ["The joined cell has rearranged, moving an atom of O in Bi₂TeO₅ by 2.4 Å, and another search could end elsewhere.", "The crystals have begun to react or mix, and the values include that. These atoms have lost at least half of their shortest bonds to their own crystal, and are bonded to the other: 1 Te of Bi₂TeO₅ (from O to Zr) and 2 O of Bi₂TeO₅ (from Te to Zr)."]}, "run_times": ["structure search with the learned potential PET-MAD and D3 (104 atoms): 356 s on 16 vCPUs (AMD EPYC).", "r²SCAN+rVV10 potentials and edges of a bulk crystal in our DFT code (32 atoms): 11 s on 16 vCPUs (AMD EPYC).", "HSE06 band edges of a bulk crystal in our DFT code (32 atoms): 25 s on 60 vCPUs (AMD EPYC).", "r²SCAN+rVV10 relaxation of a slab in our DFT code, 3 runs (40 to 104 atoms): 36 to 211 s each on 16 vCPUs (AMD EPYC).", "r²SCAN+rVV10 single point of a slab in our DFT code, 3 runs (40 to 104 atoms): 60 to 275 s each on 16 vCPUs (AMD EPYC, Intel Xeon)."]}